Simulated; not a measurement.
{"property": "segregation of a dopant, solute or vacancy to a planar fault", "host": "Cu", "host_structure": "fcc", "fault": "intrinsic stacking fault on (1 1 1)", "guest": "interstitial F", "series": ["Interstitials at the intrinsic stacking fault on (1 1 1) in fcc Cu"], "definition": "A segregation energy is that of the cell with the guest at a site, less that with it at the reference, 10.8 Å from the fault's middle. A negative one means that the fault binds the guest.", "method": "r²SCAN, with plane waves and PAW, in a fixed periodic cell of 132 sites, in which the faults lie 23 Å apart and the guest 8.8 Å from its images. The learned potential PET-MAD, which knows no charge, relaxed 13 starts, in the empty spheres near the fault and far from it. r²SCAN relaxed every atom from 6 starts, among them the potential's lowest forms, keeping each start's symmetry. The plane waves faded out smoothly about a cutoff of 570 eV, with Gaussian smearing of 0.2 eV, and energies are taken to zero width. It was relaxed on 4×4×1 k-points, and its energy is on 7×7×2. The DFT code's search for lower electronic states ran on each final structure, on the coarser mesh, and included magnetic ones. PBEsol and RPBE repeated the main sites as single points on r²SCAN's structures, at 510 and 510 eV. The structures were scaled by 0.997 for PBEsol and 1.027 for RPBE, which brings the pure host to that functional's own volume. There is no spin–orbit coupling, and no vibration or temperature. Neighbours are listed out to 3.08 Å, or to 1.22 times the nearest one's distance if that is more.", "known_errors": "These segregation energies haven't been checked against measurements. Wider or longer cells, or denser k-meshes, moved the energies of ten substitutional solutes in nonmagnetic elemental metals by 0.005 eV (5%) on average, and at most by 0.02. Larger cells weren't tried in compounds. A search with three times the starts and no symmetry changed one of 13 cases drawn at random, none of them an interstitial, by over 0.01 eV. That was Ni in TiN, by 0.06, which can leave its site in several directions. A metal's expansion is an estimate, corrected by the finer mesh's stress and a guessed stiffness, and can differ by 0.05 Å from its relaxed structure's.", "segregation_energy_on_the_lowest_site_found_in_the_fault's_own_layers_eV": {"r2SCAN": -0.27, "PBEsol": -0.246, "RPBE": -0.202}, "agreement": "The methods agree on the sign. They span 0.068, or 28% of their mean size.", "sites": [{"height_ang": 0.0, "segregation_energy_eV": {"r2SCAN": -0.27, "PBEsol": -0.246, "RPBE": -0.202}, "r2SCAN": {"neighbours_ang": "6 Cu at 2.061", "bader_charge_e": -0.8, "segregation_on_the_coarser_mesh_eV": -0.231}}, {"height_ang": 1.96, "segregation_energy_eV": {"r2SCAN": -0.154}, "r2SCAN": {"neighbours_ang": "3 Cu at 2.022, 3 Cu at 2.094, 3 Cu at 3.056", "bader_charge_e": -0.8, "segregation_on_the_coarser_mesh_eV": -0.127}}, {"height_ang": -2.52, "segregation_energy_eV": {"r2SCAN": -0.031}, "r2SCAN": {"neighbours_ang": "1 Cu at 1.916, 3 Cu at 1.930, 9 Cu at 2.965, 3 Cu at 3.081", "bader_charge_e": -0.76, "segregation_on_the_coarser_mesh_eV": -0.032}}, {"height_ang": 3.68, "segregation_energy_eV": {"r2SCAN": -0.008}, "r2SCAN": {"neighbours_ang": "1 Cu at 1.919, 3 Cu at 1.929, 6 Cu at 2.964, 3 Cu at 2.969, 3 Cu at 3.073", "bader_charge_e": -0.76, "segregation_on_the_coarser_mesh_eV": -0.01}}, {"height_ang": -10.33, "segregation_energy_eV": {"r2SCAN": 0.003}, "r2SCAN": {"neighbours_ang": "6 Cu at 2.055", "bader_charge_e": -0.8, "segregation_on_the_coarser_mesh_eV": 0.034}}, {"height_ang": -10.78, "role": "the reference", "stands_at_eV": 0.0, "r2SCAN": {"neighbours_ang": "1 Cu at 1.919, 3 Cu at 1.929, 9 Cu at 2.965, 3 Cu at 3.080", "bader_charge_e": -0.76}}], "relaxation_volume_at_the_reference_from_the_cell's_pressure_r2SCAN_ang3": 16.4, "clean_fault_r2SCAN": {"energy_mJ_per_m2": 50.4, "expansion_along_the_normal_ang": 0.01, "volume_for_each_site_ang3": 11.43}, "perfect_crystal_r2SCAN": {"space_group": "Fm-3m (225)", "unstrained_cell_to_which_the_indices_refer": {"a_ang": 3.576, "b_ang": 3.576, "c_ang": 3.576, "alpha": 90.0, "beta": 90.0, "gamma": 90.0}, "bulk_modulus_at_fixed_shape_and_sites_GPa": 162}, "structures_r2SCAN": {"about": "The atoms are those nearest the guest, in Å from it, with z along the fault's normal.", "cell_ang": [[7.585, -4.379, 0.0], [0.0, 8.759, 0.0], [0.0, 0.0, 22.719]], "at_a_height_of_0.0_ang": ["F 0.000 0.000 0.000", "Cu 1.432 0.827 -1.230", "Cu -1.432 -0.827 1.230", "Cu 0.000 -1.654 -1.230", "Cu 1.432 -0.827 1.230", "Cu -1.432 0.827 -1.230", "Cu 0.000 1.654 1.230", "Cu 2.525 1.458 1.039", "Cu -2.525 -1.458 -1.039", "Cu 0.000 -2.916 1.039", "Cu 2.525 -1.458 -1.039", "Cu -2.525 1.458 1.039", "Cu 0.000 2.916 -1.039", "Cu 1.267 0.732 3.168", "Cu -1.267 -0.732 -3.168", "Cu 1.267 -0.732 -3.168", "Cu 0.000 -1.463 3.168", "Cu 0.000 1.463 -3.168", "Cu -1.267 0.732 3.168", "Cu 1.274 -3.683 -1.045", "Cu 2.553 -2.945 1.045", "Cu -2.553 2.945 -1.045", "Cu -1.274 3.683 1.045", "Cu 2.575 1.487 -3.191", "Cu -2.575 -1.487 3.191", "Cu 0.000 -2.974 -3.191", "Cu 2.575 -1.487 3.191", "Cu -2.575 1.487 -3.191", "Cu 0.000 2.974 3.191"], "at_the_reference": ["F 0.000 0.000 0.000", "Cu 0.000 0.000 1.919", "Cu -1.540 0.889 -0.750", "Cu 0.000 -1.778 -0.750", "Cu 1.540 0.889 -0.750", "Cu 1.276 2.207 1.511", "Cu 2.549 0.001 1.511", "Cu -1.273 -2.208 1.511", "Cu 1.273 -2.208 1.511", "Cu -2.549 0.001 1.511", "Cu -1.276 2.207 1.511", "Cu -2.519 -1.454 -0.591", "Cu 2.519 -1.454 -0.591", "Cu 0.000 2.908 -0.591", "Cu -1.267 -0.732 -2.710", "Cu 0.000 1.463 -2.710", "Cu 1.267 -0.732 -2.710", "Cu -1.324 -0.765 3.674", "Cu 0.000 1.529 3.674", "Cu 1.324 -0.765 3.674", "Cu -2.584 2.971 -0.579", "Cu 1.281 -3.723 -0.579", "Cu 2.591 1.496 -2.753", "Cu 0.000 -2.992 -2.753", "Cu -2.591 1.496 -2.753", "Cu 2.515 1.452 3.567", "Cu 0.000 -2.904 3.567", "Cu -2.515 1.452 3.567", "Cu -3.788 -2.187 1.496", "Cu 0.000 4.374 1.496"]}, "run_times": ["r²SCAN relaxation of the perfect crystal, in the DFT code (1 atoms): 12 s on 8 vCPUs (AMD EPYC).", "r²SCAN relaxation of a fault, with single points of it and of the perfect crystal, in the DFT code (11 atoms): 221 s on 16 vCPUs (AMD EPYC).", "a search of a guest's sites and forms on the learned potential PET-MAD (132 atoms): 37 s on 16 vCPUs (Intel Xeon).", "r²SCAN runs of the wide cell without a guest, in the DFT code, 2 runs (132 atoms): 37 to 160 s each on 16 vCPUs (AMD EPYC).", "r²SCAN relaxation and single point of a guest at one site, in the DFT code, 6 runs (133 atoms): 839 to 1,562 s each on 16 vCPUs (AMD EPYC).", "PBEsol search for the perfect crystal's volume, in the DFT code (1 atoms): 4 s on 8 vCPUs (AMD EPYC).", "PBEsol single points on r²SCAN's structures, in the DFT code, 2 runs (133 atoms): 213 to 349 s each on 16 vCPUs (AMD EPYC).", "RPBE search for the perfect crystal's volume, in the DFT code (1 atoms): 6 s on 8 vCPUs (AMD EPYC).", "RPBE single points on r²SCAN's structures, in the DFT code, 2 runs (133 atoms): 222 to 290 s each on 16 vCPUs (AMD EPYC)."]}